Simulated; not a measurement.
{"series": "Thermal ALD from Ni(iPr-dad)2 and Si3H8", "what_changes": "the film or its face", "about": "These values are gathered from the members' own records, and the series may have further members that aren't given here. A pair of members is compared in the methods that have both. The methods disagree on it if two put it in opposite orders, each by more than any stated margin, and it's otherwise too close to tell if one is within that margin. Signs are counted likewise. A percentage is null where the mean size is within the margin. Agreement between methods doesn't show that they're right.", "quantities": [{"quantity": "the lowest temperature at which the precursor by itself goes on depositing its metal, or a carbide, nitride, oxide or phosphide of it, in K", "methods_and_checks": ["Our own mean-field simulations of thermal ALD on one face of the film, every 25 °C from 50 to 650 °C, with rate constants from plane-wave DFT: rev-vdW-DF2's structures and vibrations, and each functional's single points. Doses are 10 Pa of the precursor for 2 s and 100 Pa of each co-reactant for 10 s. optB88-vdW is close kin to rev-vdW-DF2, and RPBE has no dispersion, which can give a molecule a false barrier to landing. The model has only the film's own surface and buries free carbon only where a quantity says so, so it can miss the decomposition that ends a real window. It assumes that by-products never return, so that an uphill cycle can run, that a dose of Si or B limits itself, and that just one layer of a compound film can react in a cycle, and mixes freely. It also assumes that H and a co-reactant's own species don't crowd the precursor's, though in DFT's layers they do. Many windows rest on that, so a note gives rev-vdW-DF2's value with shared crowding where it differs. Each cycle has its own list of steps, whose choice can change a carbon-bearing precursor's growth hundreds of times, and decide whether there is any. A full layer can jam, since a step's products need their whole size in it, which can give a false lack of growth. Growth can be very sensitive to those sizes: making one residue 7% smaller cut one cycle's a hundredfold, and giving fragments that differ only in H their own sizes, in place of one, moved some onsets by over 200 K, in several functionals alike. Growth counts as the film's where it's near its composition, the precursor doesn't go on depositing with its residues, and no one foreign solid stays favoured, with over one atom a nm² of its foreign elements on the face, through all the doses (in unlimited growth, the precursor's) of the last cycle, or of most of the last ones where they swing. One usually is after some dose, so a real film may be impure. Growth doesn't count as self-limited where a longer dose of the precursor, or of a co-reactant with Al or Zn, was found to raise the deposit steeply, to several layers. All four functionals put every checked deposition from a halide, a carbonyl or RuO4 too far uphill, by about half of its enthalpy's mean size, so a lack of growth, or etching, may be false even where they agree. This model missed our pass mark against published processes (70% of each outcome right, and temperatures within 50 K, better than guessing their median and 75% in order). So did an earlier version, whose cases guided its changes. It ran at its own doses, on flat faces, and is fitted to no case, but wasn't built blind to any. Growth counted, self-limited or not, at any temperature that the paper tried, unless one foreign solid stayed favoured. The figures are rev-vdW-DF2's. Its new cases are too few for a pass. Of 6 processes that grew the metal, it grew it in 3, but all of those are just old cases with one more dose. In 6 that grew an oxide or a nitride, it grew no metal, but nothing else either. For 7 precursors, its temperatures of decomposition were a mean 219 K from the published ones (42% of the absolute temperature; +162 K with its sign), or 120 K (23%; +40 K) if their carbon can become graphite, against 85 K for guessing their median. Many of the published ones are only upper bounds, and one is disputed. On the old cases, which are no test of the changes, it grew the metal in 19 of the 24 that did (RPBE in 4, and rev-vdW-DF2 in 2 if every adsorbate crowds every other), and wrongly in 3 of the 11 that didn't. It was off by 78 K (16%; +58 K) in 18 lowest reported temperatures of growth, against 47 K for guessing, and by 267 K (50%; +255 K) in 8 of decomposition, or 126 K (24%; +37 K) with graphite, against 86 K. Temperatures outside 50 to 650 °C count as those ends, and without graphite 9 of the 15 precursors didn't decompose below 650 °C. Most of the processes that grew the metal burn the ligands of Ru, Rh or Ir, and none confirms the model's growth from a chloride, or of a silicide or an aluminide. The model also missed our pass mark on published processes for Co, Cu, Ni, Pt, W and four nitrides, with no silicide or aluminide among them. They were listed beforehand, but the model was then changed after runs on closely related cycles, and a few weren't calculated. In rev-vdW-DF2 it grew the metal in 13 of 15 that did (7 if every adsorbate crowds every other, and 4 in RPBE), though two of those were only a Cu precursor's own decomposition. The count stayed at 13 until more of nitrogen's steps were added, which made it 14, but that came after these results had been seen, so the gain is no test. It grew the metal in just 2 of 12 more that had been set aside as poorer tests. It grew a conducting nitride in 2 of 10 that did, and only from 450 °C. Of 28 that gave an oxide, another nitride or nothing, it wrongly grew the conductor in 11 (4 with that crowding), and nothing in 14. With O₂ or O₃ as the only co-reactant, all 12 processes of Co, Cu, Ni and W really gave oxides, but it gave the metal in 7. It was off by a mean 122 K (23% of the absolute temperature; +89 K with its sign) in 11 lowest reported temperatures of growth, most of all on the nitrides, against 79 K for guessing their median. In 11 temperatures of decomposition, many only bounds and none on Cu or Ni, it was off by 264 K (51%; +264 K), or 135 K (26%; +84 K) with graphite, against 66 K. Those figures count as 650 °C the 2 that didn't grow below that, and the 7 that didn't decompose (1 with graphite)."], "members": [{"member": "NiSi(010)", "note": "With shared crowding, none. Any metal from the precursor by itself grows at this compound face's rates, though it would soon cover the face, so such growth may be false. The precursor's carbon has no sink in the model's main runs, so any that stays shuts the face, and limits the growth by assumption. A lack of deposition by the precursor alone, or a window's upper end, is therefore no sign that it's stable. In the other limit, if its carbon can also become graphite with no barrier, which may be too easy, the precursor alone first goes on depositing at 625 °C in rev-vdW-DF2. Only bare C atoms and chains become graphite, so any other fragments can jam the face, and delay that by over 100 K. Near or below the simulated amounts of N*, DFT's layers rebuild the face or react, so their saturation is unsure, and a real face may go on reacting.", "rev-vdW-DF2": 748.0, "r²SCAN+rVV10": 823.0, "optB88-vdW": 873.0}, {"member": "NiSi(111)", "note": "No temperature can be given in r²SCAN+rVV10 and RPBE. With shared crowding, 673 K. Any metal from the precursor by itself grows at this compound face's rates, though it would soon cover the face, so such growth may be false. The precursor's carbon has no sink in the model's main runs, so any that stays shuts the face, and limits the growth by assumption. A lack of deposition by the precursor alone, or a window's upper end, is therefore no sign that it's stable. In the other limit, if its carbon can also become graphite with no barrier, which may be too easy, the precursor alone first goes on depositing at 375 °C in rev-vdW-DF2. Only bare C atoms and chains become graphite, so any other fragments can jam the face, and delay that by over 100 K.", "rev-vdW-DF2": 873.0, "optB88-vdW": 873.0}, {"member": "NiSi₂(111)", "note": "No temperature can be given in RPBE. With shared crowding, 723 K. Any metal from the precursor by itself grows at this compound face's rates, though it would soon cover the face, so such growth may be false. The precursor's carbon has no sink in the model's main runs, so any that stays shuts the face, and limits the growth by assumption. A lack of deposition by the precursor alone, or a window's upper end, is therefore no sign that it's stable. In the other limit, if its carbon can also become graphite with no barrier, which may be too easy, the precursor alone first goes on depositing at 400 °C in rev-vdW-DF2. Only bare C atoms and chains become graphite, so any other fragments can jam the face, and delay that by over 100 K.", "rev-vdW-DF2": 673.0, "r²SCAN+rVV10": 698.0, "optB88-vdW": 673.0}, {"member": "δ-Ni₂Si(100)", "note": "No temperature can be given in RPBE. With shared crowding, 523 K. Any metal from the precursor by itself grows at this compound face's rates, though it would soon cover the face, so such growth may be false. At 250 to 275 °C in optB88-vdW the deposit rises in step with the precursor's dose, though the precursor alone deposits almost nothing. That run has only the shared steps, and may crowd the precursor's own O, N or Si differently, so either result may be false. The precursor's carbon has no sink in the model's main runs, so any that stays shuts the face, and limits the growth by assumption. A lack of deposition by the precursor alone, or a window's upper end, is therefore no sign that it's stable. In the other limit, if its carbon can also become graphite with no barrier, which may be too easy, the precursor alone first goes on depositing at 225 °C in rev-vdW-DF2. Only bare C atoms and chains become graphite, so any other fragments can jam the face, and delay that by over 100 K.", "rev-vdW-DF2": 498.0, "r²SCAN+rVV10": 548.0}]}, {"quantity": "the lowest temperature at which one dose of the precursor by itself leaves a C atom a nm² in broken ligands, in K", "methods_and_checks": ["Our own mean-field simulations of thermal ALD on one face of the film, every 25 °C from 50 to 650 °C, with rate constants from plane-wave DFT: rev-vdW-DF2's structures and vibrations, and each functional's single points. Doses are 10 Pa of the precursor for 2 s and 100 Pa of each co-reactant for 10 s. optB88-vdW is close kin to rev-vdW-DF2, and RPBE has no dispersion, which can give a molecule a false barrier to landing. The model has only the film's own surface and buries free carbon only where a quantity says so, so it can miss the decomposition that ends a real window. It assumes that by-products never return, so that an uphill cycle can run, that a dose of Si or B limits itself, and that just one layer of a compound film can react in a cycle, and mixes freely. It also assumes that H and a co-reactant's own species don't crowd the precursor's, though in DFT's layers they do. Many windows rest on that, so a note gives rev-vdW-DF2's value with shared crowding where it differs. Each cycle has its own list of steps, whose choice can change a carbon-bearing precursor's growth hundreds of times, and decide whether there is any. A full layer can jam, since a step's products need their whole size in it, which can give a false lack of growth. Growth can be very sensitive to those sizes: making one residue 7% smaller cut one cycle's a hundredfold, and giving fragments that differ only in H their own sizes, in place of one, moved some onsets by over 200 K, in several functionals alike. Growth counts as the film's where it's near its composition, the precursor doesn't go on depositing with its residues, and no one foreign solid stays favoured, with over one atom a nm² of its foreign elements on the face, through all the doses (in unlimited growth, the precursor's) of the last cycle, or of most of the last ones where they swing. One usually is after some dose, so a real film may be impure. Growth doesn't count as self-limited where a longer dose of the precursor, or of a co-reactant with Al or Zn, was found to raise the deposit steeply, to several layers. All four functionals put every checked deposition from a halide, a carbonyl or RuO4 too far uphill, by about half of its enthalpy's mean size, so a lack of growth, or etching, may be false even where they agree. This model missed our pass mark against published processes (70% of each outcome right, and temperatures within 50 K, better than guessing their median and 75% in order). So did an earlier version, whose cases guided its changes. It ran at its own doses, on flat faces, and is fitted to no case, but wasn't built blind to any. Growth counted, self-limited or not, at any temperature that the paper tried, unless one foreign solid stayed favoured. The figures are rev-vdW-DF2's. Its new cases are too few for a pass. Of 6 processes that grew the metal, it grew it in 3, but all of those are just old cases with one more dose. In 6 that grew an oxide or a nitride, it grew no metal, but nothing else either. For 7 precursors, its temperatures of decomposition were a mean 219 K from the published ones (42% of the absolute temperature; +162 K with its sign), or 120 K (23%; +40 K) if their carbon can become graphite, against 85 K for guessing their median. Many of the published ones are only upper bounds, and one is disputed. On the old cases, which are no test of the changes, it grew the metal in 19 of the 24 that did (RPBE in 4, and rev-vdW-DF2 in 2 if every adsorbate crowds every other), and wrongly in 3 of the 11 that didn't. It was off by 78 K (16%; +58 K) in 18 lowest reported temperatures of growth, against 47 K for guessing, and by 267 K (50%; +255 K) in 8 of decomposition, or 126 K (24%; +37 K) with graphite, against 86 K. Temperatures outside 50 to 650 °C count as those ends, and without graphite 9 of the 15 precursors didn't decompose below 650 °C. Most of the processes that grew the metal burn the ligands of Ru, Rh or Ir, and none confirms the model's growth from a chloride, or of a silicide or an aluminide. The model also missed our pass mark on published processes for Co, Cu, Ni, Pt, W and four nitrides, with no silicide or aluminide among them. They were listed beforehand, but the model was then changed after runs on closely related cycles, and a few weren't calculated. In rev-vdW-DF2 it grew the metal in 13 of 15 that did (7 if every adsorbate crowds every other, and 4 in RPBE), though two of those were only a Cu precursor's own decomposition. The count stayed at 13 until more of nitrogen's steps were added, which made it 14, but that came after these results had been seen, so the gain is no test. It grew the metal in just 2 of 12 more that had been set aside as poorer tests. It grew a conducting nitride in 2 of 10 that did, and only from 450 °C. Of 28 that gave an oxide, another nitride or nothing, it wrongly grew the conductor in 11 (4 with that crowding), and nothing in 14. With O₂ or O₃ as the only co-reactant, all 12 processes of Co, Cu, Ni and W really gave oxides, but it gave the metal in 7. It was off by a mean 122 K (23% of the absolute temperature; +89 K with its sign) in 11 lowest reported temperatures of growth, most of all on the nitrides, against 79 K for guessing their median. In 11 temperatures of decomposition, many only bounds and none on Cu or Ni, it was off by 264 K (51%; +264 K), or 135 K (26%; +84 K) with graphite, against 66 K. Those figures count as 650 °C the 2 that didn't grow below that, and the 7 that didn't decompose (1 with graphite)."], "members": [{"member": "NiSi(010)", "note": "Perhaps lower in rev-vdW-DF2, r²SCAN+rVV10, optB88-vdW and RPBE. Any metal from the precursor by itself grows at this compound face's rates, though it would soon cover the face, so such growth may be false. The precursor's carbon has no sink in the model's main runs, so any that stays shuts the face, and limits the growth by assumption. A lack of deposition by the precursor alone, or a window's upper end, is therefore no sign that it's stable. In the other limit, if its carbon can also become graphite with no barrier, which may be too easy, the precursor alone first goes on depositing at 625 °C in rev-vdW-DF2. Only bare C atoms and chains become graphite, so any other fragments can jam the face, and delay that by over 100 K. Near or below the simulated amounts of N*, DFT's layers rebuild the face or react, so their saturation is unsure, and a real face may go on reacting."}, {"member": "NiSi(111)", "note": "None up to 923 K in RPBE. Perhaps lower in rev-vdW-DF2, r²SCAN+rVV10 and optB88-vdW. Any metal from the precursor by itself grows at this compound face's rates, though it would soon cover the face, so such growth may be false. The precursor's carbon has no sink in the model's main runs, so any that stays shuts the face, and limits the growth by assumption. A lack of deposition by the precursor alone, or a window's upper end, is therefore no sign that it's stable. In the other limit, if its carbon can also become graphite with no barrier, which may be too easy, the precursor alone first goes on depositing at 375 °C in rev-vdW-DF2. Only bare C atoms and chains become graphite, so any other fragments can jam the face, and delay that by over 100 K."}, {"member": "NiSi₂(111)", "note": "None up to 923 K in RPBE. With shared crowding, 448 K. Any metal from the precursor by itself grows at this compound face's rates, though it would soon cover the face, so such growth may be false. The precursor's carbon has no sink in the model's main runs, so any that stays shuts the face, and limits the growth by assumption. A lack of deposition by the precursor alone, or a window's upper end, is therefore no sign that it's stable. In the other limit, if its carbon can also become graphite with no barrier, which may be too easy, the precursor alone first goes on depositing at 400 °C in rev-vdW-DF2. Only bare C atoms and chains become graphite, so any other fragments can jam the face, and delay that by over 100 K.", "rev-vdW-DF2": 373.0, "r²SCAN+rVV10": 373.0, "optB88-vdW": 398.0}, {"member": "δ-Ni₂Si(100)", "note": "None up to 923 K in RPBE. Perhaps lower in rev-vdW-DF2. Any metal from the precursor by itself grows at this compound face's rates, though it would soon cover the face, so such growth may be false. At 250 to 275 °C in optB88-vdW the deposit rises in step with the precursor's dose, though the precursor alone deposits almost nothing. That run has only the shared steps, and may crowd the precursor's own O, N or Si differently, so either result may be false. The precursor's carbon has no sink in the model's main runs, so any that stays shuts the face, and limits the growth by assumption. A lack of deposition by the precursor alone, or a window's upper end, is therefore no sign that it's stable. In the other limit, if its carbon can also become graphite with no barrier, which may be too easy, the precursor alone first goes on depositing at 225 °C in rev-vdW-DF2. Only bare C atoms and chains become graphite, so any other fragments can jam the face, and delay that by over 100 K.", "r²SCAN+rVV10": 348.0, "optB88-vdW": 348.0}]}, {"quantity": "the lowest temperature at which the precursor by itself goes on depositing if its carbon can also become graphite with no barrier, in K", "methods_and_checks": ["Our own mean-field simulations of thermal ALD on one face of the film, every 25 °C from 50 to 650 °C, with rate constants from plane-wave DFT: rev-vdW-DF2's structures and vibrations, and each functional's single points. Doses are 10 Pa of the precursor for 2 s and 100 Pa of each co-reactant for 10 s. optB88-vdW is close kin to rev-vdW-DF2, and RPBE has no dispersion, which can give a molecule a false barrier to landing. The model has only the film's own surface and buries free carbon only where a quantity says so, so it can miss the decomposition that ends a real window. It assumes that by-products never return, so that an uphill cycle can run, that a dose of Si or B limits itself, and that just one layer of a compound film can react in a cycle, and mixes freely. It also assumes that H and a co-reactant's own species don't crowd the precursor's, though in DFT's layers they do. Many windows rest on that, so a note gives rev-vdW-DF2's value with shared crowding where it differs. Each cycle has its own list of steps, whose choice can change a carbon-bearing precursor's growth hundreds of times, and decide whether there is any. A full layer can jam, since a step's products need their whole size in it, which can give a false lack of growth. Growth can be very sensitive to those sizes: making one residue 7% smaller cut one cycle's a hundredfold, and giving fragments that differ only in H their own sizes, in place of one, moved some onsets by over 200 K, in several functionals alike. Growth counts as the film's where it's near its composition, the precursor doesn't go on depositing with its residues, and no one foreign solid stays favoured, with over one atom a nm² of its foreign elements on the face, through all the doses (in unlimited growth, the precursor's) of the last cycle, or of most of the last ones where they swing. One usually is after some dose, so a real film may be impure. Growth doesn't count as self-limited where a longer dose of the precursor, or of a co-reactant with Al or Zn, was found to raise the deposit steeply, to several layers. All four functionals put every checked deposition from a halide, a carbonyl or RuO4 too far uphill, by about half of its enthalpy's mean size, so a lack of growth, or etching, may be false even where they agree. This model missed our pass mark against published processes (70% of each outcome right, and temperatures within 50 K, better than guessing their median and 75% in order). So did an earlier version, whose cases guided its changes. It ran at its own doses, on flat faces, and is fitted to no case, but wasn't built blind to any. Growth counted, self-limited or not, at any temperature that the paper tried, unless one foreign solid stayed favoured. The figures are rev-vdW-DF2's. Its new cases are too few for a pass. Of 6 processes that grew the metal, it grew it in 3, but all of those are just old cases with one more dose. In 6 that grew an oxide or a nitride, it grew no metal, but nothing else either. For 7 precursors, its temperatures of decomposition were a mean 219 K from the published ones (42% of the absolute temperature; +162 K with its sign), or 120 K (23%; +40 K) if their carbon can become graphite, against 85 K for guessing their median. Many of the published ones are only upper bounds, and one is disputed. On the old cases, which are no test of the changes, it grew the metal in 19 of the 24 that did (RPBE in 4, and rev-vdW-DF2 in 2 if every adsorbate crowds every other), and wrongly in 3 of the 11 that didn't. It was off by 78 K (16%; +58 K) in 18 lowest reported temperatures of growth, against 47 K for guessing, and by 267 K (50%; +255 K) in 8 of decomposition, or 126 K (24%; +37 K) with graphite, against 86 K. Temperatures outside 50 to 650 °C count as those ends, and without graphite 9 of the 15 precursors didn't decompose below 650 °C. Most of the processes that grew the metal burn the ligands of Ru, Rh or Ir, and none confirms the model's growth from a chloride, or of a silicide or an aluminide. The model also missed our pass mark on published processes for Co, Cu, Ni, Pt, W and four nitrides, with no silicide or aluminide among them. They were listed beforehand, but the model was then changed after runs on closely related cycles, and a few weren't calculated. In rev-vdW-DF2 it grew the metal in 13 of 15 that did (7 if every adsorbate crowds every other, and 4 in RPBE), though two of those were only a Cu precursor's own decomposition. The count stayed at 13 until more of nitrogen's steps were added, which made it 14, but that came after these results had been seen, so the gain is no test. It grew the metal in just 2 of 12 more that had been set aside as poorer tests. It grew a conducting nitride in 2 of 10 that did, and only from 450 °C. Of 28 that gave an oxide, another nitride or nothing, it wrongly grew the conductor in 11 (4 with that crowding), and nothing in 14. With O₂ or O₃ as the only co-reactant, all 12 processes of Co, Cu, Ni and W really gave oxides, but it gave the metal in 7. It was off by a mean 122 K (23% of the absolute temperature; +89 K with its sign) in 11 lowest reported temperatures of growth, most of all on the nitrides, against 79 K for guessing their median. In 11 temperatures of decomposition, many only bounds and none on Cu or Ni, it was off by 264 K (51%; +264 K), or 135 K (26%; +84 K) with graphite, against 66 K. Those figures count as 650 °C the 2 that didn't grow below that, and the 7 that didn't decompose (1 with graphite)."], "members": [{"member": "NiSi(010)", "note": "No temperature can be given in r²SCAN+rVV10 and optB88-vdW. With shared crowding, none. Any metal from the precursor by itself grows at this compound face's rates, though it would soon cover the face, so such growth may be false. The precursor's carbon has no sink in the model's main runs, so any that stays shuts the face, and limits the growth by assumption. A lack of deposition by the precursor alone, or a window's upper end, is therefore no sign that it's stable. In the other limit, if its carbon can also become graphite with no barrier, which may be too easy, the precursor alone first goes on depositing at 625 °C in rev-vdW-DF2. Only bare C atoms and chains become graphite, so any other fragments can jam the face, and delay that by over 100 K. Near or below the simulated amounts of N*, DFT's layers rebuild the face or react, so their saturation is unsure, and a real face may go on reacting.", "rev-vdW-DF2": 898.0}, {"member": "NiSi(111)", "note": "No temperature can be given in RPBE. With shared crowding, none. Any metal from the precursor by itself grows at this compound face's rates, though it would soon cover the face, so such growth may be false. The precursor's carbon has no sink in the model's main runs, so any that stays shuts the face, and limits the growth by assumption. A lack of deposition by the precursor alone, or a window's upper end, is therefore no sign that it's stable. In the other limit, if its carbon can also become graphite with no barrier, which may be too easy, the precursor alone first goes on depositing at 375 °C in rev-vdW-DF2. Only bare C atoms and chains become graphite, so any other fragments can jam the face, and delay that by over 100 K.", "rev-vdW-DF2": 648.0, "r²SCAN+rVV10": 698.0, "optB88-vdW": 673.0}, {"member": "NiSi₂(111)", "note": "No temperature can be given in RPBE. With shared crowding, none. Any metal from the precursor by itself grows at this compound face's rates, though it would soon cover the face, so such growth may be false. The precursor's carbon has no sink in the model's main runs, so any that stays shuts the face, and limits the growth by assumption. A lack of deposition by the precursor alone, or a window's upper end, is therefore no sign that it's stable. In the other limit, if its carbon can also become graphite with no barrier, which may be too easy, the precursor alone first goes on depositing at 400 °C in rev-vdW-DF2. Only bare C atoms and chains become graphite, so any other fragments can jam the face, and delay that by over 100 K.", "rev-vdW-DF2": 673.0, "r²SCAN+rVV10": 698.0, "optB88-vdW": 648.0}, {"member": "δ-Ni₂Si(100)", "note": "No temperature can be given in RPBE. Any metal from the precursor by itself grows at this compound face's rates, though it would soon cover the face, so such growth may be false. At 250 to 275 °C in optB88-vdW the deposit rises in step with the precursor's dose, though the precursor alone deposits almost nothing. That run has only the shared steps, and may crowd the precursor's own O, N or Si differently, so either result may be false. The precursor's carbon has no sink in the model's main runs, so any that stays shuts the face, and limits the growth by assumption. A lack of deposition by the precursor alone, or a window's upper end, is therefore no sign that it's stable. In the other limit, if its carbon can also become graphite with no barrier, which may be too easy, the precursor alone first goes on depositing at 225 °C in rev-vdW-DF2. Only bare C atoms and chains become graphite, so any other fragments can jam the face, and delay that by over 100 K.", "rev-vdW-DF2": 498.0, "r²SCAN+rVV10": 523.0}]}, {"quantity": "the width of the film's window of self-limited growth up to 400 °C, in K (25 for each temperature in it)", "methods_and_checks": ["Our own mean-field simulations of thermal ALD on one face of the film, every 25 °C from 50 to 650 °C, with rate constants from plane-wave DFT: rev-vdW-DF2's structures and vibrations, and each functional's single points. Doses are 10 Pa of the precursor for 2 s and 100 Pa of each co-reactant for 10 s. optB88-vdW is close kin to rev-vdW-DF2, and RPBE has no dispersion, which can give a molecule a false barrier to landing. The model has only the film's own surface and buries free carbon only where a quantity says so, so it can miss the decomposition that ends a real window. It assumes that by-products never return, so that an uphill cycle can run, that a dose of Si or B limits itself, and that just one layer of a compound film can react in a cycle, and mixes freely. It also assumes that H and a co-reactant's own species don't crowd the precursor's, though in DFT's layers they do. Many windows rest on that, so a note gives rev-vdW-DF2's value with shared crowding where it differs. Each cycle has its own list of steps, whose choice can change a carbon-bearing precursor's growth hundreds of times, and decide whether there is any. A full layer can jam, since a step's products need their whole size in it, which can give a false lack of growth. Growth can be very sensitive to those sizes: making one residue 7% smaller cut one cycle's a hundredfold, and giving fragments that differ only in H their own sizes, in place of one, moved some onsets by over 200 K, in several functionals alike. Growth counts as the film's where it's near its composition, the precursor doesn't go on depositing with its residues, and no one foreign solid stays favoured, with over one atom a nm² of its foreign elements on the face, through all the doses (in unlimited growth, the precursor's) of the last cycle, or of most of the last ones where they swing. One usually is after some dose, so a real film may be impure. Growth doesn't count as self-limited where a longer dose of the precursor, or of a co-reactant with Al or Zn, was found to raise the deposit steeply, to several layers. All four functionals put every checked deposition from a halide, a carbonyl or RuO4 too far uphill, by about half of its enthalpy's mean size, so a lack of growth, or etching, may be false even where they agree. This model missed our pass mark against published processes (70% of each outcome right, and temperatures within 50 K, better than guessing their median and 75% in order). So did an earlier version, whose cases guided its changes. It ran at its own doses, on flat faces, and is fitted to no case, but wasn't built blind to any. Growth counted, self-limited or not, at any temperature that the paper tried, unless one foreign solid stayed favoured. The figures are rev-vdW-DF2's. Its new cases are too few for a pass. Of 6 processes that grew the metal, it grew it in 3, but all of those are just old cases with one more dose. In 6 that grew an oxide or a nitride, it grew no metal, but nothing else either. For 7 precursors, its temperatures of decomposition were a mean 219 K from the published ones (42% of the absolute temperature; +162 K with its sign), or 120 K (23%; +40 K) if their carbon can become graphite, against 85 K for guessing their median. Many of the published ones are only upper bounds, and one is disputed. On the old cases, which are no test of the changes, it grew the metal in 19 of the 24 that did (RPBE in 4, and rev-vdW-DF2 in 2 if every adsorbate crowds every other), and wrongly in 3 of the 11 that didn't. It was off by 78 K (16%; +58 K) in 18 lowest reported temperatures of growth, against 47 K for guessing, and by 267 K (50%; +255 K) in 8 of decomposition, or 126 K (24%; +37 K) with graphite, against 86 K. Temperatures outside 50 to 650 °C count as those ends, and without graphite 9 of the 15 precursors didn't decompose below 650 °C. Most of the processes that grew the metal burn the ligands of Ru, Rh or Ir, and none confirms the model's growth from a chloride, or of a silicide or an aluminide. The model also missed our pass mark on published processes for Co, Cu, Ni, Pt, W and four nitrides, with no silicide or aluminide among them. They were listed beforehand, but the model was then changed after runs on closely related cycles, and a few weren't calculated. In rev-vdW-DF2 it grew the metal in 13 of 15 that did (7 if every adsorbate crowds every other, and 4 in RPBE), though two of those were only a Cu precursor's own decomposition. The count stayed at 13 until more of nitrogen's steps were added, which made it 14, but that came after these results had been seen, so the gain is no test. It grew the metal in just 2 of 12 more that had been set aside as poorer tests. It grew a conducting nitride in 2 of 10 that did, and only from 450 °C. Of 28 that gave an oxide, another nitride or nothing, it wrongly grew the conductor in 11 (4 with that crowding), and nothing in 14. With O₂ or O₃ as the only co-reactant, all 12 processes of Co, Cu, Ni and W really gave oxides, but it gave the metal in 7. It was off by a mean 122 K (23% of the absolute temperature; +89 K with its sign) in 11 lowest reported temperatures of growth, most of all on the nitrides, against 79 K for guessing their median. In 11 temperatures of decomposition, many only bounds and none on Cu or Ni, it was off by 264 K (51%; +264 K), or 135 K (26%; +84 K) with graphite, against 66 K. Those figures count as 650 °C the 2 that didn't grow below that, and the 7 that didn't decompose (1 with graphite)."], "members": [{"member": "NiSi(010)", "note": "Any metal from the precursor by itself grows at this compound face's rates, though it would soon cover the face, so such growth may be false. The precursor's carbon has no sink in the model's main runs, so any that stays shuts the face, and limits the growth by assumption. A lack of deposition by the precursor alone, or a window's upper end, is therefore no sign that it's stable. In the other limit, if its carbon can also become graphite with no barrier, which may be too easy, the precursor alone first goes on depositing at 625 °C in rev-vdW-DF2. Only bare C atoms and chains become graphite, so any other fragments can jam the face, and delay that by over 100 K. Growth counts as self-limited at 225 °C in RPBE, though it's unlimited at a lower temperature. Only thresholds tell the two apart, so it may still rise in step with the dose. Near or below the simulated amounts of N*, DFT's layers rebuild the face or react, so their saturation is unsure, and a real face may go on reacting.", "rev-vdW-DF2": 0.0, "r²SCAN+rVV10": 0.0, "optB88-vdW": 0.0, "RPBE": 0.0}, {"member": "NiSi(111)", "note": "Any metal from the precursor by itself grows at this compound face's rates, though it would soon cover the face, so such growth may be false. The precursor's carbon has no sink in the model's main runs, so any that stays shuts the face, and limits the growth by assumption. A lack of deposition by the precursor alone, or a window's upper end, is therefore no sign that it's stable. In the other limit, if its carbon can also become graphite with no barrier, which may be too easy, the precursor alone first goes on depositing at 375 °C in rev-vdW-DF2. Only bare C atoms and chains become graphite, so any other fragments can jam the face, and delay that by over 100 K. Growth counts as self-limited at 625 to 650 °C in rev-vdW-DF2, though it's unlimited at a lower temperature. Only thresholds tell the two apart, so it may still rise in step with the dose.", "rev-vdW-DF2": 0.0, "r²SCAN+rVV10": 0.0, "optB88-vdW": 0.0, "RPBE": 0.0}, {"member": "NiSi₂(111)", "note": "Any metal from the precursor by itself grows at this compound face's rates, though it would soon cover the face, so such growth may be false. The precursor's carbon has no sink in the model's main runs, so any that stays shuts the face, and limits the growth by assumption. A lack of deposition by the precursor alone, or a window's upper end, is therefore no sign that it's stable. In the other limit, if its carbon can also become graphite with no barrier, which may be too easy, the precursor alone first goes on depositing at 400 °C in rev-vdW-DF2. Only bare C atoms and chains become graphite, so any other fragments can jam the face, and delay that by over 100 K.", "rev-vdW-DF2": 0.0, "r²SCAN+rVV10": 0.0, "optB88-vdW": 0.0, "RPBE": 0.0}, {"member": "δ-Ni₂Si(100)", "note": "Any metal from the precursor by itself grows at this compound face's rates, though it would soon cover the face, so such growth may be false. At 250 to 275 °C in optB88-vdW the deposit rises in step with the precursor's dose, though the precursor alone deposits almost nothing. That run has only the shared steps, and may crowd the precursor's own O, N or Si differently, so either result may be false. The precursor's carbon has no sink in the model's main runs, so any that stays shuts the face, and limits the growth by assumption. A lack of deposition by the precursor alone, or a window's upper end, is therefore no sign that it's stable. In the other limit, if its carbon can also become graphite with no barrier, which may be too easy, the precursor alone first goes on depositing at 225 °C in rev-vdW-DF2. Only bare C atoms and chains become graphite, so any other fragments can jam the face, and delay that by over 100 K. Growth counts as self-limited at 425 to 650 °C in r²SCAN+rVV10, though it's unlimited at a lower temperature. Only thresholds tell the two apart, so it may still rise in step with the dose. At 225 to 250 °C in optB88-vdW the cycles don't settle, but swing, and their mean is given. Such swings need the model's uniform layer, and may not be real. Near or below the simulated amounts of Si*, DFT's layers rebuild the face or react, so their saturation is unsure, and a real face may go on reacting.", "rev-vdW-DF2": 0.0, "r²SCAN+rVV10": 0.0, "optB88-vdW": 0.0, "RPBE": 0.0}], "agreement": {"margin": 25.0, "all methods but RPBE": {"on_each_member's_sign": {"agree": 0, "disagree": 0, "too_close_to_tell": 4}, "on_each_pair's_order": {"agree": 0, "disagree": 0, "too_close_to_tell": 6}}, "all methods": {"on_each_member's_sign": {"agree": 0, "disagree": 0, "too_close_to_tell": 4}, "on_each_pair's_order": {"agree": 0, "disagree": 0, "too_close_to_tell": 6}}, "r²SCAN+rVV10 against rev-vdW-DF2": {"on_each_member's_sign": {"agree": 0, "disagree": 0, "too_close_to_tell": 4}, "on_each_pair's_order": {"agree": 0, "disagree": 0, "too_close_to_tell": 6}, "mean_difference": 0.0, "mean_absolute_difference_as_percent_of_the_mean_size": null, "mean_absolute_difference_in_changes_between_members_as_percent_of_their_mean_size": null}, "optB88-vdW against rev-vdW-DF2": {"on_each_member's_sign": {"agree": 0, "disagree": 0, "too_close_to_tell": 4}, "on_each_pair's_order": {"agree": 0, "disagree": 0, "too_close_to_tell": 6}, "mean_difference": 0.0, "mean_absolute_difference_as_percent_of_the_mean_size": null, "mean_absolute_difference_in_changes_between_members_as_percent_of_their_mean_size": null}, "RPBE against rev-vdW-DF2": {"on_each_member's_sign": {"agree": 0, "disagree": 0, "too_close_to_tell": 4}, "on_each_pair's_order": {"agree": 0, "disagree": 0, "too_close_to_tell": 6}, "mean_difference": 0.0, "mean_absolute_difference_as_percent_of_the_mean_size": null, "mean_absolute_difference_in_changes_between_members_as_percent_of_their_mean_size": null}}}]}